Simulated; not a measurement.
{"formula": "Rb6OSe2", "space_group": "P-3m1", "property": "effective masses", "method": {"name": "r²SCAN+rVV10 without spin–orbit coupling or phonons, as the bare bands' conductivity masses, averaged over each edge's carriers at 300 K", "program": "The DFT code and BoltzTraP2 26.3.1", "known_error": "We have no test on bands as narrow as its holes', whose masses depend strongly on the functional, and whose real carriers often hop as small polarons, while in our tests the electrons' masses of 12 semiconductors were 8% off HSE06's."}, "notes": ["A carrier's mass is the harmonic mean over directions.", "The distance to the next band is the least at one k-point, among the states within 0.1 eV of the edge.", "The remaining notes are on the crystal's structure and ground state.", "The gap in r²SCAN+rVV10 is typically 20 to 30% too narrow, by our tests."], "values": {"electron_mass_mₑ": 0.34, "electron_masses_by_direction_mₑ": {"in the ab plane": 0.34, "along c": 0.32}, "electron_density_of_states_mass_mₑ": 0.33, "effective_density_of_conduction_states_at_300_K_per_cm3": 4.7e+18, "conduction_bottom_at": "Γ", "distance_to_the_next_conduction_band_eV": 1.91, "hole_mass_mₑ": 24, "hole_masses_by_direction_mₑ": {"in the ab plane": 25, "along c": 22}, "hole_density_of_states_mass_mₑ": 25, "effective_density_of_valence_states_at_300_K_per_cm3": 3.1e+21, "valence_top_at": "L", "distance_to_the_next_valence_band_eV": 0.0}, "structure": {"cell": {"a": 7.579, "c": 5.785}, "sites": [["Rb", "6i", 0.1761, 0.8239, 0.2348], ["O", "1a", 0, 0, 0], ["Se", "2d", "1/3", "2/3", 0.747]], "relaxed_in": "r²SCAN+rVV10", "starting_structure": "a guess, made by putting other elements into another crystal's structure, and relaxing or resizing it with learned potentials"}, "ground_state": {"method": "r²SCAN+rVV10", "program": "dft", "energy_above_hull_meV_per_atom": 0, "magnetic_order": "none"}, "notes_on_the_results": {"notes": ["The valence band comes within 0.02 eV of its top at Γ too."]}, "run_times": {"this_property": ["r²SCAN+rVV10 single point with band energies, 3 runs (9 atoms, 36 k-points): from 9 s (bands at 18 k-points) to 15 s (bands at 48 k-points) on 4 vCPUs (Intel Xeon), summing to 37 s.", "r²SCAN+rVV10 single point with band energies, 3 runs (9 atoms, 36 k-points): from 8 s to 16 s (both of those: bands at 320 k-points) on 16 vCPUs (Intel Xeon), summing to 33 s.", "BoltzTraP2, band interpolation and Boltzmann transport (9 atoms, 6 bands, 184 irreducible k-points): 11 s on 4 vCPUs (Intel Xeon).", "Together these used 12 vCPU-minutes."]}}